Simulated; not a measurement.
{"property": "nucleation of a metal on a surface: a small cluster, flat against heaped", "metal": "Mg", "atoms": 2, "substrate": "β-Si₃N₄(10-10) with 4.5 NH₂ and 4.5 NH per nm²", "series": ["Mg clusters on β-Si₃N₄(10-10) with 4.5 NH₂ and 4.5 NH per nm², by the number of atoms", "Clusters of 2 atoms on β-Si₃N₄(10-10) with 4.5 NH₂ and 4.5 NH per nm², by the metal", "Clusters of 2 Mg atoms, by the substrate"], "slab": "The slab was cut from the bulk crystal, with six planes of Si. Its lowest layers are held at the bulk's places, and their cut bonds are capped with H. Its top was annealed with the learned potential PET-MAD-S 1.6, and r²SCAN+rVV10 then chose among several forms. Its cell has 120 atoms.", "method": "Plane-wave PAW DFT, with a dipole correction, a 2×2 k-mesh and 0.03 eV of Gaussian smearing, from which the energies are extrapolated to none. r²SCAN+rVV10 (cutoff 510 eV) chose the structures. PBEsol (510 eV) and rev-vdW-DF2 (510 eV) relaxed those again wherever they give a value, with no wider search. All are on r²SCAN+rVV10's lattice. HSE06+D3(BJ) (510 eV) gives single points on r²SCAN+rVV10's structures. In the DFT code each final energy had a search for lower electronic states with collinear spins, which doesn't try every magnetic order. There is no spin–orbit, zero-point or thermal term, and no vibrations were calculated. The free atom is in each method's lowest state, which needn't be the real atom's.", "search": "The learned potentials PET-MAD-S v1.6.0 and PET-OMat-S v1.0.0 (with D3) and a third one relaxed 350 random, grown and altered starts, and any that split or came within 4.3 Å of its periodic image was dropped. r²SCAN+rVV10 at 450 eV on a 1×1 k-mesh shifted off Γ began to relax 16 of their low structures, and went on with 8, of which 3 had the full settings. A potential also chose some of the relaxations' steps, but every structure here ends on DFT's own forces (at most 0.06 eV/Å, or 0.08 in the other relaxed methods).", "definitions": "A cluster is heaped if an atom sits on top of others, or stands over 1.2 Å above one and clearly further from the slab, so an upright one counts. Any other is called flat, and can be tilted, puckered or even three-dimensional. Either may be a saddle. One under which a bond of the slab has parted counts apart, as reacted. Reactions, alloying and defects weren't searched for. But for their difference, the energies are of the lower of flat and heaped, and a positive binding is a gain.", "known_errors": "This method missed our own marks against measurements. In r²SCAN+rVV10, dimers' binding on metals had a median error of 47% (0.09 eV; always guessing the measured median gives 34%), too strong in 6 of 14, with the right sign in 10 of 11 changes over 0.1 eV. Lone atoms' binding, nearly all on metals, had a median error of 26% (0.53 eV; always guessing the measured median gives 15%), too strong in 21 of 26, with the right sign in 48 of 62 changes over 0.1 eV. Whether the flat cluster of six is the lower gave the observed wetting in 50 of 59 pairs, and wrongly said 'wets' in 9 and 'does not wet' in 0, while guessing that metals alone are wetted gets 50. No nitride, silica or passivated face was among these. A search of twice the effort from another seed, on 25 random pairs of this sort, ended over 0.1 eV lower for 8 of 129 structures and as much higher for 1 (by at most 1.2 eV, or 11% of that one's binding against free atoms). It found 6 forms that the first hadn't, and missed 3. With a denser mesh (and a metal one layer thicker) or a wider sheet, the binding per atom of 12 clusters of four against free atoms moved by at most 0.09 eV (2%). Heaped less flat moved by at most 0.11 eV (10% of its mean size), but for one case whose new search missed the lowest heap, by 2.0 eV.", "note": "Its heaped form reaches 1.2 Å deeper than the flat one, into the surface or a hollow of it, and so isn't a mound on top.", "energies_eV": {"heaped less flat, for the whole cluster (positive if flat is lower)": {"r²SCAN+rVV10": -0.13, "PBEsol": -0.14, "rev-vdW-DF2": -0.07, "HSE06+D3(BJ)": -0.15}, "binding per atom, against lone adatoms": {"r²SCAN+rVV10": 0.14, "PBEsol": 0.15, "rev-vdW-DF2": 0.09, "HSE06+D3(BJ)": 0.1}, "binding of the last atom, against a lone adatom": {"r²SCAN+rVV10": 0.28, "PBEsol": 0.3, "rev-vdW-DF2": 0.18, "HSE06+D3(BJ)": 0.2}, "energy per atom over the bulk metal": {"r²SCAN+rVV10": 1.32, "PBEsol": 1.31, "rev-vdW-DF2": 1.02}, "binding per atom, against free atoms": {"r²SCAN+rVV10": 0.5, "PBEsol": 0.4, "rev-vdW-DF2": 0.35, "HSE06+D3(BJ)": 0.61}}, "agreement_on_the_sign": {"heaped less flat, for the whole cluster (positive if flat is lower)": "all 4 methods agree", "binding per atom, against lone adatoms": "all 4 methods agree"}, "structures_in_r²SCAN+rVV10": {"surface_cell_ang": [[11.56, 0.0], [-1.57, 11.45]], "flat": {"shape": "a line", "raised_atoms": 0, "distances_between_neighbours_ang": [3.31], "each_atom's_nearest_in_the_slab_ang": ["H 3.08, H 3.10, H 3.14", "N 2.22"], "heights_over_the_clean_slab's_highest_atom_but_H_ang": [1.39, 0.75], "largest_move_of_a_slab_atom_but_H_ang": 0.14, "bader_charge_e": 0.25, "atoms'_Hirshfeld_moments_muB": [0.0, 0.0], "moment_of_the_cell_muB": 0.0, "highest_filled_and_lowest_empty_level_on_the_mesh_from_the_vacuum_eV": [-3.35, -1.95], "binding_within_the_cluster_lifted_off_and_frozen_eV": 0.12, "binding_of_that_frozen_cluster_to_the_slab_eV": 0.74, "distance_to_its_periodic_image_ang": 8.4, "atoms_from_its_middle_ang": ["Mg -1.61 0.23 0.32", "Mg 1.61 -0.23 -0.32"], "nearest_slab_atoms_ang": ["N 2.90 1.44 -1.04", "H 2.37 2.21 -0.63", "H 3.81 1.31 -0.61", "H 4.45 -1.13 -0.64", "H -0.57 -0.77 -2.40", "H -2.79 1.17 -2.38", "H 1.52 -2.59 -2.37", "H -3.75 -1.93 -0.48", "N 1.91 0.44 -3.45", "Si 3.00 1.62 -2.79"]}, "heaped": {"shape": "a line", "raised_atoms": 1, "distances_between_neighbours_ang": [3.31], "each_atom's_nearest_in_the_slab_ang": ["H 3.00, H 3.07, H 3.09", "N 2.30, N 2.31, H 2.57, H 2.65"], "heights_over_the_clean_slab's_highest_atom_but_H_ang": [1.34, -0.41], "largest_move_of_a_slab_atom_but_H_ang": 0.06, "bader_charge_e": 0.31, "atoms'_Hirshfeld_moments_muB": [0.0, 0.0], "moment_of_the_cell_muB": 0.0, "highest_filled_and_lowest_empty_level_on_the_mesh_from_the_vacuum_eV": [-3.02, -1.75], "binding_within_the_cluster_lifted_off_and_frozen_eV": 0.12, "binding_of_that_frozen_cluster_to_the_slab_eV": 0.87, "distance_to_its_periodic_image_ang": 9.7, "atoms_from_its_middle_ang": ["Mg -1.08 0.90 0.87", "Mg 1.08 -0.90 -0.87"], "nearest_slab_atoms_ang": ["N 2.19 -1.83 -2.67", "N 0.01 0.07 -2.68", "H -0.66 0.55 -2.08", "H 2.81 -2.45 -2.14", "H -2.77 -1.53 0.07", "H -2.36 1.96 -1.73", "H -0.61 -3.37 0.06", "N 2.66 0.96 -2.87", "Si 3.24 -0.60 -3.36", "Si 1.04 1.32 -3.36", "H 2.79 1.89 -0.04"]}}, "states_in_HSE06+D3(BJ)": {"flat": {"moment_of_the_cell_muB": 0.0, "highest_filled_and_lowest_empty_level_on_the_mesh_from_the_vacuum_eV": [-3.49, -1.76]}, "heaped": {"moment_of_the_cell_muB": 0.0, "highest_filled_and_lowest_empty_level_on_the_mesh_from_the_vacuum_eV": [-3.13, -1.54]}, "clean slab": {"band_edges_from_the_vacuum_on_a_2x2_mesh_through_Gamma_eV": [-5.44, -0.76]}, "D3's_part_of_heaped_less_flat_which_can_jump_with_coordination_eV": -0.14}, "lone_adatom": {"binding_against_the_free_atom_eV": {"r²SCAN+rVV10": 0.36, "PBEsol": 0.26, "rev-vdW-DF2": 0.27, "HSE06+D3(BJ)": 0.51}, "in_r²SCAN+rVV10": {"each_atom's_nearest_in_the_slab_ang": ["N 2.32, H 2.56"], "heights_over_the_clean_slab's_highest_atom_but_H_ang": [0.87], "largest_move_of_a_slab_atom_but_H_ang": 0.12, "bader_charge_e": 0.18, "atoms'_Hirshfeld_moments_muB": [0.0], "moment_of_the_cell_muB": 0.0, "highest_filled_and_lowest_empty_level_on_the_mesh_from_the_vacuum_eV": [-3.66, -1.42]}}, "free_atom's_unpaired_electrons": {"r²SCAN+rVV10": 0.0, "PBEsol": 0.0, "rev-vdW-DF2": 0.0, "HSE06+D3(BJ)": 0.0}, "bulk_metal_cohesive_energy_eV": {"r²SCAN+rVV10": 1.82, "PBEsol": 1.72, "rev-vdW-DF2": 1.37}, "clean_slab_in_r²SCAN+rVV10": {"band_edges_from_the_vacuum_on_a_2x2_mesh_through_Gamma_eV": [-4.8, -0.71]}, "run_times": ["relaxations with a learned potential, and not DFT, 6 runs (121 to 122 atoms): 1 to 9 s each on one shared H100.", "search for a cluster's structures on the learned potential PET-MAD-S v1.6.0, 2 runs (121 to 122 atoms): 531 to 1,194 s each on 8 vCPUs (AMD EPYC, Intel Xeon).", "search for a cluster's structures on the learned potential PET-OMat-S v1.0.0, 2 runs (121 to 122 atoms): 600 to 1,513 s each on 8 vCPUs (AMD EPYC, Intel Xeon).", "r²SCAN+rVV10 points of a first look at a cluster, in the DFT code, 11 runs (121 to 122 atoms): 9 to 16 s each on one H100.", "r²SCAN+rVV10 points of a first look at a cluster (first steps chosen on PET-MAD-S v1.6.0, corrected to them), in the DFT code, 7 runs (121 to 122 atoms): 19 to 30 s each on one H100.", "r²SCAN+rVV10 points of a first look at a cluster (first steps chosen on PET-OMat-S v1.0.0, corrected to them), in the DFT code, 6 runs (121 to 122 atoms): 18 to 22 s each on one H100.", "r²SCAN+rVV10 points that relax a cluster, in the DFT code, 9 runs (121 to 122 atoms): 11 to 31 s each on one H100.", "r²SCAN+rVV10 points that relax a cluster (first steps chosen on PET-OMat-S v1.0.0, corrected to them), in the DFT code, 2 runs (122 atoms): 32 to 34 s each on one H100.", "r²SCAN+rVV10 points that relax a cluster (first steps chosen on PET-MAD-S v1.6.0, corrected to them), in the DFT code (122 atoms): 36 s on one H100.", "r²SCAN+rVV10 points that relax a cluster, with the search for lower states, in the DFT code, 4 runs (121 to 122 atoms): 20 to 34 s each on one H100.", "r²SCAN+rVV10 points that relax a cluster, with the search for lower states (first steps chosen on PET-MAD-S v1.6.0, corrected to them), in the DFT code (122 atoms): 31 s on one H100.", "PBEsol points that relax a cluster, with the search for lower states, in the DFT code, 2 runs (121 to 122 atoms): 24 to 35 s each on one H100.", "rev-vdW-DF2 points that relax a cluster, with the search for lower states, in the DFT code, 2 runs (121 to 122 atoms): 23 to 27 s each on one H100.", "HSE06+D3(BJ) single point of a cluster on its slab, with the search for lower states, in the DFT code, 3 runs (121 to 122 atoms): 36 to 47 s each on one H100.", "r²SCAN+rVV10 single points of a cluster lifted off its slab, with the search for lower states, in the DFT code, 2 runs (2 atoms): 9 to 10 s each on one H100.", "PBEsol points that relax a cluster, with the search for lower states (first steps chosen on PET-MAD-S v1.6.0, corrected to them), in the DFT code (122 atoms): 29 s on one H100.", "rev-vdW-DF2 points that relax a cluster, with the search for lower states (first steps chosen on PET-MAD-S v1.6.0, corrected to them), in the DFT code (122 atoms): 28 s on one H100.", "r²SCAN+rVV10 relaxation of a clean slab (120 atoms): 208 s on 16 vCPUs (Intel Xeon).", "test of whether clusters break a slab's bonds, on the learned potential PET-MAD-S v1.6.0 (124 atoms): 420 s on 4 vCPUs (AMD EPYC).", "test of whether clusters break a slab's bonds, on the learned potential PET-OMat-S v1.0.0 (124 atoms): 324 s on 4 vCPUs (AMD EPYC).", "drawing of a cluster's random starts, 14 runs (121 to 126 atoms): 3 to 4 s each on 4 vCPUs (AMD EPYC, Intel Xeon).", "PBEsol relaxation of a clean slab, 2 runs (120 atoms): 81 to 234 s each on 16 vCPUs (Intel Xeon).", "rev-vdW-DF2 relaxation of a clean slab, 2 runs (120 atoms): 147 to 148 s each on 16 vCPUs (AMD EPYC, Intel Xeon).", "r²SCAN+rVV10 single point of a clean slab, with the search for lower states, in the DFT code (120 atoms): 169 s on 16 vCPUs (Intel Xeon).", "r²SCAN+rVV10 states of a free atom in the DFT code (1 atoms): 47 s on 8 vCPUs (AMD EPYC).", "r²SCAN+rVV10 relaxation of a bulk metal in the DFT code (2 atoms): 13 s on 8 vCPUs (AMD EPYC).", "r²SCAN+rVV10 single point of a clean slab, for its band edges, in the DFT code (120 atoms): 8 s on one H200.", "PBEsol single point of a clean slab, with the search for lower states, in the DFT code (120 atoms): 57 s on 16 vCPUs (AMD EPYC).", "PBEsol states of a free atom in the DFT code (1 atoms): 8 s on 8 vCPUs (AMD EPYC).", "PBEsol relaxation of a bulk metal in the DFT code (2 atoms): 9 s on 8 vCPUs (AMD EPYC).", "rev-vdW-DF2 single point of a clean slab, with the search for lower states, in the DFT code (120 atoms): 72 s on 16 vCPUs (AMD EPYC).", "rev-vdW-DF2 states of a free atom in the DFT code (1 atoms): 17 s on 8 vCPUs (AMD EPYC).", "rev-vdW-DF2 relaxation of a bulk metal in the DFT code (2 atoms): 11 s on 8 vCPUs (AMD EPYC).", "HSE06+D3(BJ) single point of a clean slab, with the search for lower states, in the DFT code (120 atoms): 41 s on one H200.", "HSE06+D3(BJ) states of a free atom in the DFT code (1 atoms): 50 s on 8 vCPUs (AMD EPYC 9755).", "HSE06+D3(BJ) single point of a clean slab, for its band edges, in the DFT code (120 atoms): 10 s on one H200."]}